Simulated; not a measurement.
{"material": "I-42d AgAlS₂(110) on P4₂/mmc PtS(112)", "family": "junctions of semiconductors and insulators", "design": {"substrate": "PtS", "film": "AgAlS2", "fit": 1}, "method": "One abrupt interface between two stoichiometric slabs in vacuum, at 0 K, with the film strained to the substrate. Indices are on the axes of each space group's standard setting. Each crystal was relaxed beforehand in r²SCAN+rVV10 in VASP. The learned potential PET-MAD ranked its faces and endings, and with D3 chose the arrangement, and but for magnetic metals and some other magnets set the film's thinning and inner displacements and each slab's far face, which DFT holds as they are. r²SCAN+rVV10 in our DFT code (PAW, 480 eV, dipole correction) relaxed up to 6 Å on each side of the interface, and the same atoms of each slab alone, for up to three pairs of endings. The values are those of the pair with the highest work of separation less the cost of its two cuts, which is the potential's less what the bare slabs gain in DFT. Band edges are those of the unstrained bulk crystals in HSE06, plus any spin–orbit shift from r²SCAN in VASP, lined up by the atoms' potentials in each slab's middle, and followed to the interface along any field there.", "check_against_measurements": {"summary": "The valence offsets were compared with published measurements on 103 pairs, whatever face was measured, and the conduction offsets on 40, many of them derived from measured gaps. They were 0.91 and 0.93 eV off (root mean square). Half of the valence offsets were within 0.38 eV, but 19 missed by over 1 eV, and the worst by 3.9 eV. Sorted afterwards, those with a face that is said to be made neutral by a partly filled plane, or with a warning of a field, did no better than predicting no change, and those with a gap of over 6 eV were about 1.2 eV off. The work and the dipole are unchecked. About a fifth of the library was added after this comparison: most of its magnets, ordered alloys and semimetals, every crystal of over 24 atoms, and those with Pr, Nd or a noble gas.", "properties": {"valence offset": {"bar": "missed, with a mean error in a change of 0.92 eV, against a bar of 0.35 and 1.76 for predicting no change", "least_change_taken_as_resolved": "0.95 eV"}, "conduction offset": {"bar": "missed, with a mean error in a change of 0.70 eV, against a bar of 0.35 and 1.42 for predicting no change", "least_change_taken_as_resolved": "0.95 eV"}}}, "known_limit": "Our DFT code often warns that a k-mesh, which is shifted off Γ, lacks the crystal's symmetry. For 107 bulk crystals with that warning, the HSE06 gaps were within 0.1 eV of VASP's. Its effect on the slabs is untested.", "warnings": ["Nothing tests how far the two crystals would react in time, or whether this interface could be grown. Other faces, endings or oxygen contents can give very different values."], "caution": "Some of these results are doubtful; see the notes after them.", "substrate": {"formula": "PtS", "space_group": "P4_2/mmc", "lattice_lengths_A": [3.476, 3.476, 6.121], "face": "(112)", "cells_in_the_ending": 1, "outer_planes_before_relaxing": "Pt₂S₂, Pt₂S₂ at 1.9 Å", "on_the_relaxed_bare_face": "each element's outermost atom lies at a depth of 0.0 Å for S and 0.3 Å for Pt", "hse06_gap_eV": 1.57, "r2scan_rvv10_gap_without_spin_orbit_coupling_eV": 0.8, "spin_orbit_coupling_included": true, "bare_ionisation_energy_eV": 6.02, "bare_electron_affinity_eV": 4.45}, "film": {"formula": "AgAlS2", "space_group": "I-42d", "lattice_lengths_A": [5.707, 5.707, 10.278], "face": "(110)", "cells_in_the_ending": 1, "outer_planes_before_relaxing": "AgAlS, S at 0.4 Å, AgAlS at 2.1 Å, S at 2.4 Å", "on_the_relaxed_bare_face": "each element's outermost atom lies at a depth of 0.0 Å for S, 1.1 Å for Al and 1.1 Å for Ag", "note": "The lattice lengths are the unstrained crystal's, and the bare levels the strained film's.", "hse06_gap_eV": 3.19, "r2scan_rvv10_gap_without_spin_orbit_coupling_eV": 2.51, "spin_orbit_coupling_included": true, "bare_ionisation_energy_eV": 6.85, "bare_electron_affinity_eV": 3.66}, "fit": "2 cells of AgAlS₂(110) on 2 of PtS(112), with [1-10] along [11-1], in 77.2 Å² and 168 atoms; the film is strained by −2.7% and −4.3% in the plane and +3.9% along its normal", "values": {"valence_offset_eV": -0.79, "conduction_offset_eV": 0.84, "work_of_separation_J_per_m2": 1.38, "shortest_distance_across_A": 2.3, "interface_dipole_eV": 0.05, "alignment": "straddling (type I), with the lower conduction edge in PtS and the higher valence edge in PtS"}, "standard_errors": {}, "definitions": {"valence_offset_eV": "The film's valence edge less the substrate's.", "conduction_offset_eV": "The film's conduction edge less the substrate's.", "work_of_separation_J_per_m2": "The energy to part the interface into two relaxed slabs, with the film still strained.", "shortest_distance_across_A": "The shortest distance between an atom of the substrate and one of the film.", "interface_dipole_eV": "How far joining raises the film's levels against the substrate's, from where a common vacuum level puts them."}, "search": ["the learned potential PET-MAD, with D3's dispersion, relaxed 32 placings, and has a work of separation of 1.53 J/m² for this one", "PtS ends, before relaxing and in one cell of its face, in Pt₂S₂, Pt₂S₂ at 1.9 Å", "AgAlS₂ ends, before relaxing and in one cell of its face, in AgAlS, S at 0.4 Å, AgAlS at 2.1 Å, S at 2.4 Å"], "other_endings": [], "bonding": "shortest distance across 2.30 Å (S–Pt, the film's atom first); contacts within 1.17 times their covalent radii and 0.7 Å of both atoms' shortest: S–Pt 5.2 per nm² at 2.30–2.39 Å, Al–S 2.6 per nm² at 2.34–2.42 Å, Ag–S 2.6 per nm² at 2.49–2.50 Å, Ag–Pt 2.6 per nm² at 2.92–3.00 Å", "structure": {"cell_A": [[0.0, 7.851, 0.0], [-9.833, 0.0, 0.0], [0.0, 0.0, 53.76]], "symbols": "Pt Pt S S Pt Pt S S Pt Pt S S Pt Pt S S Pt Pt S S Pt Pt S S Pt Pt S S Pt Pt S S Pt Pt S S Pt Pt S S Pt Pt S S Pt Pt S S Pt Pt S S Pt Pt S S Pt Pt S S Pt Pt S S Pt Pt S S Pt Pt S S Pt Pt S S Pt Pt S S Pt Pt S S Pt Pt S S Pt Pt S S Pt Pt S S S Ag Al S S Ag Al S S Ag Al S S Ag Al S S Ag Al S S Ag Al S S Ag Al S S Ag Al S S Ag Al S S Ag Al S S Ag Al S S Ag Al S S Ag Al S S Ag Al S S Ag Al S S Ag Al S S Ag Al S S Ag Al S", "substrate_atoms": 96, "positions_from_the_learned_potential_A": [[-3.9, 1.76, 6.92], [-3.49, 5.69, 6.92], [-4.84, 3.81, 6.61], [-2.56, 7.74, 6.62], [-1.17, 0.46, 8.4], [-1.29, 4.39, 8.4], [-2.43, 2.39, 8.5], [-4.95, 6.31, 8.51], [-3.72, 6.75, 10.41], [-3.66, 2.82, 10.41], [-4.91, 0.88, 10.39], [-2.47, 4.8, 10.39], [-1.23, 5.23, 12.29], [-1.23, 1.31, 12.29], [-2.46, 7.2, 12.29], [-4.92, 3.27, 12.29], [-3.69, 3.69, 14.2], [-3.69, 7.62, 14.2], [-4.92, 5.66, 14.2], [-2.46, 1.73, 14.2], [-1.23, 2.15, 16.12], [-1.23, 6.08, 16.12], [-2.46, 4.12, 16.12], [-4.92, 0.19, 16.12], [-3.69, 0.62, 18.04], [-3.69, 4.54, 18.04], [-4.92, 2.58, 18.04], [-2.46, 6.5, 18.04], [-1.23, 6.93, 19.95], [-1.23, 3.0, 19.95], [-2.46, 1.04, 19.95], [-4.92, 4.96, 19.95], [-3.69, 5.39, 21.87], [-3.69, 1.46, 21.87], [-4.92, 7.35, 21.87], [-2.46, 3.42, 21.87], [-1.24, 3.83, 23.78], [-1.21, 7.77, 23.8], [-2.45, 5.82, 23.78], [-4.88, 1.89, 23.81], [-3.63, 2.33, 25.71], [-3.7, 6.25, 25.66], [-4.93, 4.27, 25.69], [-2.44, 0.34, 25.7], [-1.27, 0.62, 27.66], [-0.96, 4.52, 27.72], [-2.42, 2.67, 27.7], [-4.9, 6.66, 27.6], [-8.81, 1.76, 6.92], [-8.41, 5.69, 6.92], [-9.75, 3.81, 6.61], [-7.47, 7.74, 6.62], [-6.09, 0.46, 8.4], [-6.21, 4.39, 8.4], [-7.35, 2.39, 8.5], [-0.04, 6.31, 8.51], [-8.64, 6.75, 10.41], [-8.57, 2.82, 10.41], [-9.82, 0.88, 10.39], [-7.39, 4.8, 10.39], [-6.15, 5.23, 12.29], [-6.15, 1.31, 12.29], [-7.37, 7.2, 12.29], [0.0, 3.27, 12.29], [-8.6, 3.69, 14.2], [-8.6, 7.62, 14.2], [-9.83, 5.66, 14.2], [-7.37, 1.73, 14.2], [-6.15, 2.15, 16.12], [-6.15, 6.08, 16.12], [-7.37, 4.12, 16.12], [-9.83, 0.19, 16.12], [-8.6, 0.62, 18.04], [-8.6, 4.54, 18.04], [0.0, 2.58, 18.04], [-7.37, 6.5, 18.04], [-6.15, 6.93, 19.95], [-6.15, 3.0, 19.95], [-7.37, 1.04, 19.95], [0.0, 4.96, 19.95], [-8.6, 5.39, 21.87], [-8.6, 1.46, 21.87], [-9.83, 7.35, 21.87], [-7.37, 3.42, 21.87], [-6.14, 3.84, 23.78], [-6.11, 7.78, 23.81], [-7.34, 5.82, 23.75], [-9.8, 1.88, 23.8], [-8.58, 2.33, 25.72], [-8.63, 6.25, 25.61], [-0.01, 4.28, 25.65], [-7.36, 0.36, 25.73], [-6.33, 0.66, 27.79], [-6.01, 4.61, 27.73], [-7.47, 2.75, 27.79], [-9.76, 6.6, 27.55], [-0.62, 4.78, 47.15], [-9.55, 6.74, 46.04], [-9.72, 3.11, 46.04], [-0.82, 1.14, 46.38], [-8.08, 3.03, 44.54], [-6.59, 0.96, 44.85], [-6.81, 4.88, 44.44], [-3.03, 2.86, 44.14], [-0.69, 0.84, 42.53], [-9.24, 2.99, 42.25], [-9.24, 6.88, 42.31], [-0.75, 5.1, 42.22], [-3.12, 3.1, 40.44], [-6.7, 4.91, 40.24], [-1.84, 4.92, 40.24], [-8.04, 2.8, 40.05], [-0.66, 4.76, 38.33], [-9.16, 6.88, 38.15], [-9.21, 2.95, 38.14], [-0.66, 1.14, 37.95], [-8.03, 3.1, 36.24], [-6.7, 0.98, 36.04], [-6.76, 4.92, 36.05], [-3.12, 2.8, 35.86], [-0.73, 0.85, 34.11], [-9.16, 2.96, 33.95], [-9.26, 6.89, 33.96], [-0.72, 5.06, 33.75], [-3.2, 3.06, 31.97], [-1.67, 1.08, 31.65], [-6.78, 0.96, 31.87], [-8.06, 2.73, 31.66], [-0.49, 4.72, 30.04], [-8.04, 6.67, 29.37], [-9.06, 2.87, 29.6], [-0.2, 0.91, 29.69], [-5.53, 0.85, 47.15], [-4.63, 2.82, 46.04], [-4.8, 7.04, 46.04], [-5.73, 5.07, 46.38], [-3.17, 6.96, 44.54], [-1.67, 4.88, 44.85], [-1.89, 0.95, 44.44], [-7.95, 6.79, 44.14], [-5.6, 4.77, 42.53], [-4.32, 6.92, 42.25], [-4.33, 2.96, 42.31], [-5.67, 1.17, 42.22], [-8.03, 7.03, 40.44], [-1.78, 0.98, 40.24], [-6.76, 0.99, 40.24], [-3.12, 6.72, 40.05], [-5.58, 0.84, 38.33], [-4.24, 2.95, 38.15], [-4.3, 6.88, 38.14], [-5.58, 5.07, 37.95], [-3.12, 7.03, 36.24], [-1.78, 4.91, 36.04], [-1.84, 0.99, 36.05], [-8.04, 6.72, 35.86], [-5.39, 4.84, 34.28], [-4.05, 6.95, 33.79], [-4.27, 2.93, 33.93], [-5.57, 1.12, 33.76], [-8.09, 7.01, 32.07], [-7.04, 4.79, 32.5], [-1.85, 4.82, 31.81], [-3.0, 6.72, 31.48], [-5.44, 0.92, 30.0], [-4.11, 3.22, 29.45], [-4.57, 6.68, 29.9], [-6.06, 5.01, 30.04]], "relaxed_positions_A": [[-3.9, 1.76, 6.92], [-3.49, 5.69, 6.92], [-4.84, 3.81, 6.61], [-2.56, 7.74, 6.62], [-1.17, 0.46, 8.4], [-1.29, 4.39, 8.4], [-2.43, 2.39, 8.5], [-4.95, 6.31, 8.51], [-3.72, 6.75, 10.41], [-3.66, 2.82, 10.41], [-4.91, 0.88, 10.39], [-2.47, 4.8, 10.39], [-1.23, 5.23, 12.29], [-1.23, 1.31, 12.29], [-2.46, 7.2, 12.29], [-4.92, 3.27, 12.29], [-3.69, 3.69, 14.2], [-3.69, 7.62, 14.2], [-4.92, 5.66, 14.2], [-2.46, 1.73, 14.2], [-1.23, 2.15, 16.12], [-1.23, 6.08, 16.12], [-2.46, 4.12, 16.12], [-4.92, 0.19, 16.12], [-3.69, 0.62, 18.04], [-3.69, 4.54, 18.04], [-4.92, 2.58, 18.04], [-2.46, 6.5, 18.04], [-1.23, 6.93, 19.95], [-1.23, 3.0, 19.95], [-2.46, 1.04, 19.95], [-4.92, 4.96, 19.95], [-3.69, 5.39, 21.87], [-3.69, 1.46, 21.87], [-4.92, 7.35, 21.87], [-2.46, 3.42, 21.87], [-1.25, 3.83, 23.79], [-1.21, 7.77, 23.8], [-2.47, 5.81, 23.79], [-4.88, 1.89, 23.81], [-3.62, 2.32, 25.72], [-3.73, 6.26, 25.67], [-4.95, 4.26, 25.71], [-2.44, 0.34, 25.71], [-1.26, 0.61, 27.66], [-1.03, 4.54, 27.7], [-2.44, 2.65, 27.72], [-4.91, 6.66, 27.63], [-8.81, 1.76, 6.92], [-8.41, 5.69, 6.92], [-9.75, 3.81, 6.61], [-7.47, 7.74, 6.62], [-6.09, 0.46, 8.4], [-6.21, 4.39, 8.4], [-7.35, 2.39, 8.5], [-0.04, 6.31, 8.51], [-8.64, 6.75, 10.41], [-8.57, 2.82, 10.41], [-9.82, 0.88, 10.39], [-7.39, 4.8, 10.39], [-6.15, 5.23, 12.29], [-6.15, 1.31, 12.29], [-7.37, 7.2, 12.29], [0.0, 3.27, 12.29], [-8.6, 3.69, 14.2], [-8.6, 7.62, 14.2], [-9.83, 5.66, 14.2], [-7.37, 1.73, 14.2], [-6.15, 2.15, 16.12], [-6.15, 6.08, 16.12], [-7.37, 4.12, 16.12], [-9.83, 0.19, 16.12], [-8.6, 0.62, 18.04], [-8.6, 4.54, 18.04], [0.0, 2.58, 18.04], [-7.37, 6.5, 18.04], [-6.15, 6.93, 19.95], [-6.15, 3.0, 19.95], [-7.37, 1.04, 19.95], [0.0, 4.96, 19.95], [-8.6, 5.39, 21.87], [-8.6, 1.46, 21.87], [-9.83, 7.35, 21.87], [-7.37, 3.42, 21.87], [-6.14, 3.84, 23.78], [-6.11, 7.78, 23.82], [-7.35, 5.82, 23.76], [-9.81, 1.88, 23.81], [-8.6, 2.33, 25.74], [-8.64, 6.24, 25.62], [-0.04, 4.28, 25.66], [-7.36, 0.36, 25.74], [-6.34, 0.65, 27.81], [-6.02, 4.63, 27.75], [-7.49, 2.75, 27.81], [-9.76, 6.58, 27.57], [-0.6, 4.77, 47.17], [-9.53, 6.74, 46.07], [-9.7, 3.11, 46.07], [-0.8, 1.14, 46.41], [-8.07, 3.03, 44.56], [-6.57, 0.96, 44.87], [-6.79, 4.88, 44.46], [-3.02, 2.86, 44.17], [-0.67, 0.84, 42.55], [-9.22, 2.99, 42.28], [-9.23, 6.88, 42.34], [-0.74, 5.1, 42.24], [-3.1, 3.1, 40.46], [-6.69, 4.91, 40.26], [-1.82, 4.91, 40.27], [-8.03, 2.8, 40.08], [-0.65, 4.76, 38.36], [-9.15, 6.87, 38.17], [-9.2, 2.95, 38.17], [-0.64, 1.14, 37.97], [-8.02, 3.1, 36.27], [-6.69, 0.98, 36.07], [-6.74, 4.91, 36.07], [-3.11, 2.8, 35.88], [-0.72, 0.83, 34.13], [-9.15, 2.94, 33.99], [-9.23, 6.89, 33.98], [-0.68, 5.06, 33.77], [-3.18, 3.08, 31.99], [-1.64, 1.13, 31.68], [-6.78, 0.98, 31.89], [-8.06, 2.75, 31.67], [-0.51, 4.7, 30.01], [-8.02, 6.55, 29.35], [-9.08, 2.86, 29.63], [-0.2, 0.89, 29.69], [-5.52, 0.85, 47.17], [-4.61, 2.81, 46.07], [-4.79, 7.03, 46.07], [-5.72, 5.07, 46.41], [-3.15, 6.95, 44.56], [-1.66, 4.88, 44.87], [-1.87, 0.95, 44.46], [-7.93, 6.79, 44.17], [-5.59, 4.76, 42.55], [-4.3, 6.91, 42.28], [-4.31, 2.95, 42.34], [-5.66, 1.17, 42.24], [-8.02, 7.02, 40.46], [-1.77, 0.98, 40.26], [-6.74, 0.99, 40.27], [-3.11, 6.72, 40.08], [-5.57, 0.84, 38.36], [-4.23, 2.95, 38.17], [-4.28, 6.88, 38.17], [-5.56, 5.06, 37.97], [-3.1, 7.02, 36.27], [-1.77, 4.91, 36.07], [-1.82, 0.99, 36.07], [-8.03, 6.72, 35.88], [-5.38, 4.84, 34.29], [-4.02, 6.95, 33.81], [-4.26, 2.93, 33.96], [-5.55, 1.12, 33.78], [-8.08, 7.03, 32.07], [-7.02, 4.8, 32.51], [-1.83, 4.84, 31.85], [-2.96, 6.74, 31.5], [-5.44, 0.92, 30.0], [-4.13, 3.2, 29.47], [-4.54, 6.69, 29.94], [-5.99, 4.99, 30.07]], "largest_force_eV_per_A": 0.02}, "notes_on_the_results": {"warnings": ["The joined cell has rearranged, moving an atom of Ag in AgAlS₂ by 1.3 Å, and another search could end elsewhere."]}, "run_times": ["structure search with the learned potential PET-MAD and D3 (168 atoms): 262 s on 16 vCPUs (AMD EPYC).", "r²SCAN+rVV10 potentials and edges of a bulk crystal in our DFT code, 2 runs (4 to 8 atoms): 5 to 8 s each on 16 vCPUs (AMD EPYC, Intel Xeon).", "HSE06 band edges of a bulk crystal in our DFT code, 2 runs (4 to 8 atoms): 8 to 9 s each on 16 vCPUs (AMD EPYC, Intel Xeon).", "r²SCAN+rVV10 relaxation of a slab in our DFT code, 3 runs (72 to 168 atoms): 31 to 317 s each on 16 vCPUs (AMD EPYC).", "r²SCAN+rVV10 single point of a slab in our DFT code, 3 runs (72 to 168 atoms): 42 to 411 s each on 16 vCPUs (AMD EPYC, Intel Xeon)."]}